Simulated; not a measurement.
{"material": "amorphous Si₅₁La₃₉Ti₁₀ oxide", "family": "silicate, aluminate and oxynitride glasses", "design": {"Al": 0, "Mg": 0, "Sr": 0, "La": 39, "Y": 0, "Sc": 0, "Ta": 0, "Ti": 10, "nitrogen": 0}, "nominal_atomic_percent": {"Si": 18.18, "La": 13.9, "Ti": 3.56, "O": 64.35}, "method": "One small cell of this glass, which a learned potential quenched from the melt. r²SCAN in the DFT code relaxed the atoms without spin, in a cell whose volume the potential had set, and HSE06 was run on the result. A gap lies between a cell's highest filled and lowest empty levels at Γ, so tail and defect states count. The formation energy is from the elements' crystals and O₂ and N₂ molecules, with no correction. The quench is many orders of magnitude faster than any real melt's, and the glass has no hydrogen or pores, so a deposited film may be denser or lighter. This composition may crystallise or unmix when it is really melted.", "check_against_measurements": "None of these values has been checked against measurements.", "atoms_in_the_cell": {"La": 12, "O": 52, "Si": 15, "Ti": 2}, "shows_crystalline_order": false, "formation_energy_ev_per_atom": -3.286, "r2scan_gap_ev": 3.471, "hse06_gap_ev": 4.777, "relaxation": {"converged": true, "steps": 8, "energy_change_ev": -0.174, "largest_force_left_ev_per_angstrom": 0.032}, "structure_from_the_learned_potential": {"cubic_cell_side_angstrom": 10.62, "positions_angstrom": {"La": [[1.557, 1.402, 1.074], [5.208, 5.005, 7.299], [5.378, 3.548, 2.207], [0.963, 2.219, 7.621], [8.404, 5.915, 3.237], [9.796, 1.657, 3.963], [4.243, 8.373, 7.033], [1.143, 6.387, 5.976], [4.101, 6.676, 3.721], [8.493, 1.511, 0.2], [2.863, 5.633, 0.167], [7.007, 0.864, 6.698]], "O": [[3.761, 6.274, 6.039], [10.619, 4.29, 6.821], [7.01, 5.474, 9.353], [3.533, 7.685, 1.628], [8.9, 3.865, 1.084], [8.711, 0.563, 8.539], [0.868, 4.737, 0.683], [1.528, 7.341, 3.809], [6.983, 1.69, 2.012], [6.756, 7.41, 0.581], [4.631, 8.87, 4.625], [1.837, 4.639, 4.781], [8.079, 4.647, 7.24], [3.2, 4.738, 2.568], [9.984, 1.019, 1.776], [1.999, 9.02, 6.11], [2.977, 2.642, 6.663], [5.356, 10.257, 8.017], [8.992, 2.26, 6.391], [0.229, 9.25, 8.698], [5.078, 0.329, 3.042], [9.036, 4.084, 4.612], [8.691, 7.115, 8.063], [1.376, 2.65, 3.055], [9.645, 5.117, 9.463], [10.526, 2.651, 10.002], [5.597, 2.929, 6.172], [3.8, 2.878, 4.146], [4.856, 6.863, 9.189], [0.757, 0.838, 5.719], [3.737, 4.097, 9.002], [9.78, 7.583, 2.569], [2.592, 10.537, 4.003], [6.121, 5.419, 3.383], [0.131, 9.555, 4.196], [8.865, 6.973, 5.384], [8.136, 9.194, 6.885], [7.501, 0.538, 4.314], [3.128, 10.231, 0.595], [5.235, 5.281, 0.643], [7.202, 9.634, 2.087], [6.442, 7.094, 6.624], [1.884, 7.101, 8.095], [5.673, 9.782, 10.593], [4.538, 0.712, 5.538], [5.198, 1.791, 9.619], [1.248, 9.225, 1.951], [2.942, 9.477, 8.716], [2.695, 1.551, 9.341], [8.28, 9.34, 10.317], [1.789, 7.97, 10.457], [3.533, 2.94, 0.726]], "Si": [[6.72, 0.353, 2.908], [8.419, 5.574, 8.562], [4.166, 2.33, 5.669], [6.941, 9.03, 0.588], [1.403, 10.106, 5.108], [10.146, 4.129, 0.075], [7.971, 7.571, 6.563], [3.827, 2.674, 9.76], [4.182, 10.356, 4.256], [9.168, 3.871, 6.223], [1.66, 8.47, 8.892], [0.46, 8.336, 3.098], [2.541, 8.802, 1.058], [5.929, 6.334, 10.273], [2.417, 3.743, 3.621]], "Ti": [[4.395, 10.616, 9.527], [9.026, 9.437, 8.603]]}}, "structure_relaxed_by_dft": {"cubic_cell_side_angstrom": 10.62, "positions_angstrom": {"La": [[1.587, 1.429, 1.062], [5.228, 5.013, 7.274], [5.374, 3.582, 2.258], [0.959, 2.149, 7.63], [8.405, 5.928, 3.279], [9.82, 1.672, 3.951], [4.212, 8.344, 7.044], [1.066, 6.406, 5.978], [4.073, 6.718, 3.699], [8.474, 1.478, 0.25], [2.85, 5.639, 0.157], [7.001, 0.841, 6.653]], "O": [[3.784, 6.251, 6.034], [10.603, 4.22, 6.885], [7.008, 5.492, 9.357], [3.523, 7.702, 1.616], [8.888, 3.828, 1.078], [8.761, 0.571, 8.524], [0.892, 4.608, 0.644], [1.481, 7.339, 3.805], [7.008, 1.728, 2.097], [6.726, 7.439, 0.571], [4.649, 8.88, 4.672], [1.758, 4.642, 4.787], [8.062, 4.616, 7.25], [3.176, 4.75, 2.584], [10.001, 1.014, 1.778], [1.968, 9.0, 6.086], [2.974, 2.64, 6.697], [5.352, 10.277, 8.0], [8.944, 2.235, 6.366], [0.26, 9.294, 8.664], [5.075, 0.318, 3.041], [9.056, 4.105, 4.649], [8.746, 7.062, 8.055], [1.381, 2.641, 3.064], [9.639, 5.06, 9.47], [10.469, 2.577, 9.983], [5.594, 2.893, 6.197], [3.788, 2.922, 4.194], [4.832, 6.869, 9.204], [0.775, 0.841, 5.684], [3.773, 4.118, 9.01], [9.732, 7.611, 2.555], [2.596, 10.511, 3.978], [6.119, 5.427, 3.411], [0.118, 9.576, 4.163], [8.946, 6.994, 5.418], [8.155, 9.176, 6.935], [7.49, 0.467, 4.333], [3.141, 10.238, 0.576], [5.243, 5.292, 0.654], [7.205, 9.669, 2.05], [6.473, 7.1, 6.613], [1.929, 7.152, 8.062], [5.684, 9.83, 10.566], [4.511, 0.715, 5.542], [5.227, 1.815, 9.602], [1.233, 9.213, 1.929], [2.947, 9.534, 8.684], [2.728, 1.575, 9.336], [8.279, 9.344, 10.297], [1.798, 7.994, 10.423], [3.561, 2.946, 0.724]], "Si": [[6.712, 0.356, 2.919], [8.428, 5.544, 8.573], [4.149, 2.324, 5.698], [6.933, 9.049, 0.56], [1.398, 10.087, 5.077], [10.137, 4.061, 0.067], [8.009, 7.552, 6.593], [3.857, 2.696, 9.762], [4.181, 10.35, 4.263], [9.167, 3.84, 6.248], [1.685, 8.512, 8.873], [0.43, 8.337, 3.08], [2.531, 8.82, 1.038], [5.917, 6.344, 10.273], [2.393, 3.766, 3.646]], "Ti": [[4.406, 0.025, 9.487], [9.052, 9.474, 8.605]]}}, "run_times": ["a learned potential's quench at 7 K/ps in LAMMPS, 4 melts to a run, 4 runs (401 to 404 atoms): 3,723 to 3,997 s each on 4 vCPUs (AMD EPYC).", "a learned potential's quench of 6 small cells in LAMMPS (84 atoms): 286 s on 4 vCPUs (AMD EPYC).", "r²SCAN relaxation, 6 runs (79 to 84 atoms): 64 to 125 s each on 16 vCPUs (AMD EPYC).", "r²SCAN single point, 6 runs (79 to 84 atoms): 11 to 18 s each on 16 vCPUs (AMD EPYC, Intel Xeon).", "HSE06 single point, 6 runs (79 to 84 atoms): 21 to 38 s each on 16 vCPUs (AMD EPYC, Intel Xeon)."]}